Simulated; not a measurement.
{"formula": "SrPt2S4", "space_group": "P2_1/m", "property": "effective masses", "method": {"name": "r²SCAN without spin–orbit coupling or phonons, as the bare bands' conductivity masses, averaged over each edge's carriers at 300 K", "program": "The DFT code and BoltzTraP2 26.3.1", "known_error": "In our tests against HSE06 with spin–orbit coupling, r²SCAN's mean masses were 8% off for the electrons of 12 semiconductors and 13% off for the holes of nine, which were mostly too light."}, "notes": ["A carrier's mass is the harmonic mean over directions.", "The distance to the next band is the least at one k-point, among the states within 0.1 eV of the edge.", "Spin–orbit coupling on its heavy atoms can change the masses markedly.", "Coordinates of k are in the reciprocal axes of the conventional cell.", "The remaining notes are on the crystal's structure and ground state.", "The gap in r²SCAN is typically 20 to 30% too narrow, by our tests."], "values": {"electron_mass_mₑ": 0.77, "electron_masses_by_direction_mₑ": {"at 2° from the normal to the bc plane": 0.45, "at 2° from c": 1.1, "along b": 1.4}, "electron_density_of_states_mass_mₑ": 0.9, "effective_density_of_conduction_states_at_300_K_per_cm3": 2.1e+19, "conduction_bottom_at": "zone-boundary point k = (0.5, 0, −0.5)", "distance_to_the_next_conduction_band_eV": 0.6, "hole_mass_mₑ": 1.3, "hole_masses_by_direction_mₑ": {"at 4° from [101]": 1.0, "along b": 1.2, "at 3° from [10−1]": 1.9}, "hole_density_of_states_mass_mₑ": 3.3, "effective_density_of_valence_states_at_300_K_per_cm3": 1.5e+20, "valence_top_at": "near k = (0.27, 0.34, 0.15)", "distance_to_the_next_valence_band_eV": 0.0}, "structure": {"cell": {"a": 6.748, "b": 6.879, "c": 6.829, "beta": 107.94}, "sites": [["Sr", "2e", 0.294, 0.25, 0.5018], ["Pt", "2a", 0, 0, 0], ["Pt", "2e", 0.5105, 0.25, 0.0013], ["S", "2e", 0.0232, 0.25, 0.7789], ["S", "2e", 0.7966, 0.25, 0.4902], ["S", "4f", 0.3602, 0.0075, 0.1449]], "relaxed_in": "r²SCAN", "starting_structure": "a guess, made by putting other elements into a known structure and scaling its cell"}, "ground_state": {"method": "r²SCAN", "program": "dft", "energy_above_hull_meV_per_atom": 80, "magnetic_order": "none"}, "run_times": {"this_property": ["r²SCAN single point with band energies, 6 runs (14 atoms, 36 k-points): from 8 s (bands at 60 k-points) to 20 s (bands at 320 k-points) on 16 vCPUs (AMD EPYC), summing to 84 s.", "r²SCAN single point with band energies (14 atoms, 36 k-points, bands at 1 k-point): 11 s on 4 vCPUs (AMD EPYC).", "BoltzTraP2, band interpolation and Boltzmann transport (14 atoms, 5 bands, 601 irreducible k-points): 24 s on 4 vCPUs (AMD EPYC).", "Together these used 25 vCPU-minutes."]}}